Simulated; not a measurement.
{"material": "P-1 HfZrO₄(001) [baddeleyite (001)] on P2₁/c La₂Si₂O₇(011)", "family": "junctions of semiconductors and insulators", "design": {"substrate": "La2Si2O7", "film": "HfZrO4", "fit": 1}, "method": "One abrupt interface between two stoichiometric slabs in vacuum, at 0 K, with the film strained to the substrate. Indices are on the axes of each space group's standard setting. Each crystal was relaxed beforehand in r²SCAN+rVV10 in VASP. The learned potential PET-MAD ranked its faces and endings, and with D3 chose the arrangement, and but for magnetic metals and some other magnets set the film's thinning and inner displacements and each slab's far face, which DFT holds as they are. r²SCAN+rVV10 in our DFT code (PAW, 480 eV, dipole correction) relaxed up to 6 Å on each side of the interface, and the same atoms of each slab alone, for up to three pairs of endings. The values are those of the pair with the highest work of separation less the cost of its two cuts, which is the potential's less what the bare slabs gain in DFT. Band edges are those of the unstrained bulk crystals in HSE06, plus any spin–orbit shift from r²SCAN in VASP, lined up by the atoms' potentials in each slab's middle, and followed to the interface along any field there.", "check_against_measurements": {"summary": "The valence offsets were compared with published measurements on 103 pairs, whatever face was measured, and the conduction offsets on 40, many of them derived from measured gaps. They were 0.91 and 0.93 eV off (root mean square). Half of the valence offsets were within 0.38 eV, but 19 missed by over 1 eV, and the worst by 3.9 eV. Sorted afterwards, those with a face that is said to be made neutral by a partly filled plane, or with a warning of a field, did no better than predicting no change, and those with a gap of over 6 eV were about 1.2 eV off. The work and the dipole are unchecked. About a fifth of the library was added after this comparison: most of its magnets, ordered alloys and semimetals, every crystal of over 24 atoms, and those with Pr, Nd or a noble gas.", "properties": {"valence offset": {"bar": "missed, with a mean error in a change of 0.92 eV, against a bar of 0.35 and 1.76 for predicting no change", "least_change_taken_as_resolved": "0.95 eV"}, "conduction offset": {"bar": "missed, with a mean error in a change of 0.70 eV, against a bar of 0.35 and 1.42 for predicting no change", "least_change_taken_as_resolved": "0.95 eV"}}}, "warnings": ["Only those faces of La₂Si₂O₇ that have small cells were tried, so it may have one of lower energy.", "HfZrO₄ is a small ordered cell, which stands for a crystal whose mixed atoms are usually disordered. Its gap and band edges may differ from a random one's by a few tenths of an eV.", "Nothing tests how far the two crystals would react in time, or whether this interface could be grown. Other faces, endings or oxygen contents can give very different values."], "caution": "Some of these results are doubtful; see the notes after them.", "substrate": {"formula": "La2Si2O7", "space_group": "P2_1/c", "lattice_lengths_A": [5.424, 8.746, 14.177], "face": "(011)", "cells_in_the_ending": 1, "outer_planes_before_relaxing": "La, La at 0.4 Å, O₂ at 0.9 Å, O₃ at 1.4 Å (the cut goes through a plane of La₂O, and leaves it partly filled, with La)", "on_the_relaxed_bare_face": "each element's outermost atom lies at a depth of 0.0 Å for La, 0.2 Å for O and 1.2 Å for Si", "hse06_gap_eV": 6.95, "r2scan_rvv10_gap_without_spin_orbit_coupling_eV": 5.57, "spin_orbit_coupling_included": true, "bare_ionisation_energy_eV": 5.21, "bare_electron_affinity_eV": -1.74}, "film": {"formula": "HfZrO4", "space_group": "P-1", "lattice_lengths_A": [5.118, 5.194, 5.295], "face": "(001)", "cells_in_the_ending": 1, "outer_planes_before_relaxing": "O, ZrO at 0.8 Å, HfO at 1.6 Å, O₂ at 2.5 Å (the cut goes through a plane of O₂, and leaves it partly filled, with O)", "on_the_relaxed_bare_face": "each element's outermost atom lies at a depth of 0.0 Å for O, 0.8 Å for Zr and 1.2 Å for Hf", "note": "The lattice lengths are the unstrained crystal's, and the bare levels the strained film's.", "hse06_gap_eV": 5.37, "r2scan_rvv10_gap_without_spin_orbit_coupling_eV": 4.29, "spin_orbit_coupling_included": true, "bare_ionisation_energy_eV": 8.34, "bare_electron_affinity_eV": 2.98}, "fit": "3 cells of HfZrO₄(001) on 1 of La₂Si₂O₇(011), with [010] along [100], in 85.6 Å² and 276 atoms; the film is strained by +4.5% and +2.8% in the plane and −3.2% along its normal", "values": {"valence_offset_eV": -0.71, "conduction_offset_eV": -2.29, "work_of_separation_J_per_m2": 1.27, "shortest_distance_across_A": 2.14, "interface_dipole_eV": 2.43, "alignment": "staggered (type II), with the lower conduction edge in HfZrO₄ and the higher valence edge in La₂Si₂O₇"}, "standard_errors": {"work_of_separation_J_per_m2": 0.02, "valence_offset_eV": 0.03, "conduction_offset_eV": 0.03, "interface_dipole_eV": 0.02, "shortest_distance_across_A": 0.03}, "definitions": {"valence_offset_eV": "The film's valence edge less the substrate's.", "conduction_offset_eV": "The film's conduction edge less the substrate's.", "work_of_separation_J_per_m2": "The energy to part the interface into two relaxed slabs, with the film still strained.", "shortest_distance_across_A": "The shortest distance between an atom of the substrate and one of the film.", "interface_dipole_eV": "How far joining raises the film's levels against the substrate's, from where a common vacuum level puts them.", "standard_errors": "Rough allowances for tied endings, a field in a slab, charge in r²SCAN's bands or a semimetal's gap on the k-mesh. They aren't statistical, and leave out the method's own error."}, "search": ["the learned potential PET-MAD, with D3's dispersion, relaxed 32 placings of 2 pairs of endings, and has a work of separation of 1.38 J/m² for this one", "La₂Si₂O₇ ends, before relaxing and in one cell of its face, in La, La at 0.4 Å, O₂ at 0.9 Å, O₃ at 1.4 Å (the cut goes through a plane of La₂O, and leaves it partly filled, with La)", "HfZrO₄ ends, before relaxing and in one cell of its face, in O, ZrO at 0.8 Å, HfO at 1.6 Å, O₂ at 2.5 Å (the cut goes through a plane of O₂, and leaves it partly filled, with O)", "HfZrO₄'s indices are on its ordered cell's axes, and its (001) is the (001) face of its parent baddeleyite"], "other_endings": ["in the same DFT with HfZrO₄ ending in O, HfO at 0.8 Å, ZrO at 1.5 Å, O₂ at 2.5 Å (the cut goes through a plane of O₂, and leaves it partly filled, with O), which ranks 0.03 J/m² behind: valence offset −0.77 eV, conduction offset −2.35 eV, dipole +2.47 eV and work of separation 1.31 J/m², with a bare ionisation energy of 8.44 eV for HfZrO₄ and Hf–O nearest across (its joined cell's furthest atom, of O, moved 1.57 Å; less sure, for states deep in a bare slab's gap, a rearranged joined cell and a rearranged bare slab)", "another pair of endings ties with the first, in this ranking or in the potential's alone, so its values could have come first"], "bonding": "shortest distance across 2.14 Å (Zr–O, the film's atom first); contacts within 1.17 times their covalent radii and 0.7 Å of both atoms' shortest: Zr–O 3.5 per nm² at 2.14–2.32 Å, Hf–O 1.2 per nm² at 2.26 Å, O–La 7.0 per nm² at 2.31–3.04 Å", "structure": {"cell_A": [[5.424, 0.0, 0.0], [-0.094, 15.782, 0.0], [0.0, 0.0, 56.0]], "symbols": "La La O O O O O La O Si O O Si O Si Si O O O La O O O O La O O O Si Si O Si O O Si O La O O O O O La La La La O O O O O La O Si O O Si O Si Si O O O La O O O O La O O O Si Si O Si O O Si O La O O O O O La La La La O O O O O La O Si O O Si O Si Si O O O La O O O O La O O O Si Si O Si O O Si O La O O O O O La La O O Zr Hf O O O O Hf Zr O O O O Zr Hf O O O O Hf Zr O O O O Zr Hf O O O O Hf Zr O O O O Zr Hf O O O O Hf Zr O O O O Zr Hf O O O O Hf Zr O O O O Zr Hf O O O O Hf Zr O O O O Zr Hf O O O O Hf Zr O O O O Zr Hf O O O O Hf Zr O O O O Zr Hf O O O O Hf Zr O O O O Zr Hf O O O O Hf Zr O O O O Zr Hf O O O O Hf Zr O O O O Zr Hf O O O O Hf Zr O O", "substrate_atoms": 132, "positions_from_the_learned_potential_A": [[4.16, 8.81, 6.97], [4.36, 2.79, 7.17], [2.6, 10.46, 7.18], [-0.06, 10.71, 7.54], [1.25, 2.45, 7.4], [4.0, 0.8, 7.78], [0.51, 7.66, 7.63], [3.93, 12.67, 8.18], [2.92, 4.25, 8.37], [1.4, 10.67, 8.28], [3.04, 7.55, 8.49], [0.16, 4.46, 8.44], [1.49, 3.54, 8.57], [5.3, 14.54, 8.85], [1.48, 7.85, 8.92], [4.06, 15.57, 9.03], [1.75, 12.05, 9.01], [2.79, 14.56, 9.17], [1.4, 9.43, 9.35], [4.2, 5.78, 9.82], [1.45, 2.93, 10.12], [1.0, 6.94, 10.15], [4.53, 12.32, 10.26], [4.27, 0.71, 10.38], [1.28, 13.65, 10.76], [3.96, 10.02, 11.34], [2.75, 4.85, 11.5], [3.74, 7.36, 11.59], [1.52, 3.78, 11.5], [4.14, 11.61, 11.65], [0.16, 4.64, 11.78], [4.21, 0.27, 11.93], [-0.08, 15.01, 12.28], [2.79, 12.22, 12.32], [3.97, 8.76, 12.33], [2.75, 15.26, 12.36], [1.4, 6.82, 12.48], [-0.04, 11.92, 12.65], [1.87, 2.88, 12.8], [4.5, 1.54, 12.89], [5.34, 8.67, 13.22], [2.75, 8.84, 13.43], [4.08, 3.81, 13.62], [1.36, 0.88, 13.78], [4.07, 13.66, 14.05], [1.35, 10.73, 14.21], [2.68, 5.7, 14.4], [0.09, 5.87, 14.61], [0.93, 13.0, 14.95], [3.55, 11.66, 15.04], [0.04, 2.62, 15.19], [4.02, 7.72, 15.35], [2.58, 15.06, 15.48], [1.45, 5.78, 15.51], [2.63, 2.32, 15.52], [-0.01, 15.32, 15.55], [1.21, 14.27, 15.9], [5.3, 9.88, 16.01], [1.28, 2.92, 16.2], [3.94, 10.74, 16.3], [1.74, 7.15, 16.31], [2.71, 9.69, 16.41], [1.45, 4.51, 16.51], [4.11, 0.99, 16.99], [1.22, 13.83, 17.46], [0.89, 2.11, 17.54], [4.54, 7.59, 17.58], [4.11, 11.64, 17.65], [1.32, 8.71, 18.12], [3.98, 5.18, 18.6], [2.71, 0.0, 18.7], [3.69, 2.54, 18.81], [1.39, 14.73, 18.81], [4.15, 6.77, 18.91], [0.03, 15.59, 19.1], [4.12, 11.21, 19.21], [5.34, 10.16, 19.56], [2.79, 7.38, 19.6], [3.97, 3.91, 19.61], [2.75, 10.42, 19.64], [1.4, 1.97, 19.76], [5.38, 7.08, 19.93], [1.78, 13.81, 20.08], [4.4, 12.47, 20.17], [5.34, 3.82, 20.5], [2.75, 3.99, 20.71], [3.98, 14.75, 20.9], [1.26, 11.81, 21.06], [4.07, 8.82, 21.33], [1.35, 5.88, 21.49], [2.68, 0.85, 21.68], [0.09, 1.02, 21.89], [0.93, 8.15, 22.23], [3.55, 6.81, 22.32], [-0.05, 13.55, 22.47], [4.02, 2.88, 22.63], [2.58, 10.21, 22.76], [1.44, 0.99, 22.76], [2.51, 13.26, 22.87], [0.0, 10.44, 22.92], [1.24, 9.4, 23.24], [5.33, 5.13, 23.33], [1.16, 13.93, 23.5], [3.95, 5.96, 23.62], [1.54, 2.48, 23.35], [2.8, 4.83, 23.65], [1.36, 15.52, 23.79], [4.07, 11.94, 24.4], [1.28, 8.91, 24.82], [0.74, 13.28, 24.92], [4.03, 1.31, 24.21], [4.05, 6.79, 25.03], [1.19, 3.92, 25.19], [3.48, 0.19, 26.58], [2.52, 11.01, 25.86], [3.73, 13.35, 26.63], [1.32, 9.95, 26.11], [3.97, 1.55, 25.76], [-0.0, 10.87, 26.16], [3.92, 6.03, 26.51], [5.25, 5.17, 26.69], [2.78, 2.55, 26.24], [3.87, 14.7, 27.48], [2.5, 5.31, 26.52], [1.29, 12.71, 27.06], [5.41, 2.05, 26.27], [1.51, 9.26, 27.58], [3.93, 7.09, 27.76], [-0.05, 15.09, 27.98], [2.61, 14.65, 28.6], [1.2, 6.91, 27.64], [1.49, 1.28, 27.76], [3.42, 6.47, 49.03], [0.77, 8.81, 48.65], [2.14, 5.21, 48.17], [4.76, 7.65, 47.92], [3.53, 3.94, 47.52], [0.46, 6.03, 47.09], [3.01, 6.26, 46.51], [5.33, 8.28, 45.93], [4.21, 4.76, 45.65], [1.48, 7.08, 45.3], [2.65, 3.56, 45.02], [0.37, 5.47, 44.38], [3.22, 5.85, 44.05], [0.95, 7.73, 43.32], [2.04, 4.28, 43.13], [4.72, 6.57, 42.71], [3.67, 8.38, 42.52], [0.47, 5.0, 41.75], [3.12, 5.43, 41.57], [5.31, 7.31, 40.79], [4.29, 3.85, 40.61], [1.55, 6.15, 40.19], [2.61, 7.95, 40.0], [0.39, 4.54, 39.23], [3.22, 5.0, 39.04], [0.96, 6.85, 38.26], [2.03, 8.65, 38.07], [4.74, 5.69, 37.65], [3.69, 7.49, 37.47], [0.49, 4.11, 36.7], [3.13, 4.55, 36.51], [5.33, 6.42, 35.74], [4.28, 8.23, 35.55], [1.56, 5.26, 35.13], [2.63, 7.07, 34.95], [0.42, 3.67, 34.17], [3.25, 4.11, 33.98], [0.95, 5.99, 33.17], [2.08, 7.71, 32.9], [4.76, 4.84, 32.56], [3.63, 6.53, 32.17], [0.72, 8.75, 31.81], [3.18, 3.66, 31.52], [5.27, 5.32, 30.56], [4.02, 6.91, 30.05], [1.6, 4.03, 30.09], [2.41, 5.74, 29.48], [0.26, 7.92, 29.48], [3.39, 11.73, 49.03], [0.74, 14.07, 48.65], [2.11, 10.47, 48.17], [4.73, 12.91, 47.92], [3.5, 9.2, 47.52], [0.42, 11.29, 47.09], [2.98, 11.52, 46.51], [5.3, 13.54, 45.93], [4.18, 10.03, 45.65], [1.45, 12.34, 45.3], [2.62, 8.82, 45.02], [0.33, 10.73, 44.38], [3.19, 11.11, 44.05], [0.92, 12.99, 43.32], [2.01, 9.54, 43.13], [4.69, 11.83, 42.71], [3.64, 13.64, 42.52], [0.44, 10.26, 41.75], [3.08, 10.7, 41.57], [5.28, 12.57, 40.79], [4.26, 9.11, 40.61], [1.52, 11.41, 40.19], [2.58, 13.21, 40.0], [0.36, 9.8, 39.23], [3.19, 10.26, 39.04], [0.93, 12.11, 38.26], [2.0, 13.91, 38.07], [4.71, 10.95, 37.65], [3.66, 12.75, 37.47], [0.46, 9.37, 36.7], [3.1, 9.81, 36.51], [5.29, 11.69, 35.74], [4.25, 13.49, 35.55], [1.53, 10.52, 35.13], [2.6, 12.33, 34.95], [0.36, 8.95, 34.24], [3.21, 9.29, 33.8], [0.82, 11.32, 33.27], [1.91, 13.03, 33.0], [4.82, 10.06, 32.64], [3.44, 11.68, 32.35], [0.1, 13.68, 31.72], [2.98, 8.57, 30.72], [5.16, 10.67, 30.65], [3.87, 12.25, 30.42], [1.35, 9.57, 29.91], [2.41, 11.36, 29.47], [-0.07, 12.93, 29.2], [3.45, 1.21, 49.03], [0.8, 3.55, 48.65], [2.07, 15.73, 48.17], [4.79, 2.39, 47.92], [3.47, 14.46, 47.52], [0.49, 0.77, 47.09], [3.04, 1.0, 46.51], [5.36, 3.02, 45.93], [4.15, 15.29, 45.65], [1.51, 1.82, 45.3], [2.59, 14.08, 45.02], [0.4, 0.21, 44.38], [3.25, 0.59, 44.05], [0.98, 2.47, 43.32], [1.98, 14.8, 43.13], [4.75, 1.31, 42.71], [3.7, 3.12, 42.52], [0.41, 15.52, 41.75], [3.15, 0.17, 41.57], [5.34, 2.05, 40.79], [4.23, 14.37, 40.61], [1.58, 0.89, 40.19], [2.64, 2.69, 40.0], [0.33, 15.06, 39.23], [3.16, 15.52, 39.04], [0.99, 1.59, 38.26], [2.06, 3.39, 38.07], [4.77, 0.43, 37.65], [3.72, 2.23, 37.47], [0.43, 14.63, 36.7], [3.07, 15.07, 36.51], [5.36, 1.16, 35.74], [4.31, 2.97, 35.55], [1.6, 0.0, 35.13], [2.66, 1.81, 34.95], [0.37, 14.2, 34.18], [3.18, 14.61, 33.88], [0.94, 0.74, 33.23], [2.08, 2.53, 33.06], [4.72, 15.36, 32.63], [3.58, 1.21, 32.26], [0.51, 3.15, 31.72], [2.64, 13.87, 31.18], [5.4, 0.28, 30.61], [4.4, 2.15, 30.53], [0.96, 14.42, 29.97], [2.81, 2.36, 29.39], [0.24, 2.87, 29.11]], "relaxed_positions_A": [[4.16, 8.81, 6.97], [4.36, 2.79, 7.17], [2.6, 10.46, 7.18], [-0.06, 10.71, 7.54], [1.25, 2.45, 7.4], [4.0, 0.8, 7.78], [0.51, 7.66, 7.63], [3.93, 12.67, 8.18], [2.92, 4.25, 8.37], [1.4, 10.67, 8.28], [3.04, 7.55, 8.49], [0.16, 4.46, 8.44], [1.49, 3.54, 8.57], [5.3, 14.54, 8.85], [1.48, 7.85, 8.92], [4.06, 15.57, 9.03], [1.75, 12.05, 9.01], [2.79, 14.56, 9.17], [1.4, 9.43, 9.35], [4.2, 5.78, 9.82], [1.45, 2.93, 10.12], [1.0, 6.94, 10.15], [4.53, 12.32, 10.26], [4.27, 0.71, 10.38], [1.28, 13.65, 10.76], [3.96, 10.02, 11.34], [2.75, 4.85, 11.5], [3.74, 7.36, 11.59], [1.52, 3.78, 11.5], [4.14, 11.61, 11.65], [0.16, 4.64, 11.78], [4.21, 0.27, 11.93], [-0.08, 15.01, 12.28], [2.79, 12.22, 12.32], [3.97, 8.76, 12.33], [2.75, 15.26, 12.36], [1.4, 6.82, 12.48], [-0.04, 11.92, 12.65], [1.87, 2.88, 12.8], [4.5, 1.54, 12.89], [5.34, 8.67, 13.22], [2.75, 8.84, 13.43], [4.08, 3.81, 13.62], [1.36, 0.88, 13.78], [4.07, 13.66, 14.05], [1.35, 10.73, 14.21], [2.68, 5.7, 14.4], [0.09, 5.87, 14.61], [0.93, 13.0, 14.95], [3.55, 11.66, 15.04], [0.04, 2.62, 15.19], [4.02, 7.72, 15.35], [2.58, 15.06, 15.48], [1.45, 5.78, 15.51], [2.63, 2.32, 15.52], [-0.01, 15.32, 15.55], [1.21, 14.27, 15.9], [5.3, 9.88, 16.01], [1.28, 2.92, 16.2], [3.94, 10.74, 16.3], [1.74, 7.15, 16.31], [2.71, 9.69, 16.41], [1.45, 4.51, 16.51], [4.11, 0.99, 16.99], [1.22, 13.83, 17.46], [0.89, 2.11, 17.54], [4.54, 7.59, 17.58], [4.11, 11.64, 17.65], [1.32, 8.71, 18.12], [3.98, 5.18, 18.6], [2.71, 0.0, 18.7], [3.69, 2.54, 18.81], [1.39, 14.73, 18.81], [4.15, 6.77, 18.91], [0.03, 15.59, 19.1], [4.12, 11.21, 19.21], [5.34, 10.16, 19.56], [2.79, 7.38, 19.6], [3.97, 3.91, 19.61], [2.75, 10.42, 19.64], [1.4, 1.97, 19.76], [5.38, 7.08, 19.93], [1.78, 13.81, 20.08], [4.4, 12.47, 20.17], [5.34, 3.82, 20.5], [2.75, 3.99, 20.71], [3.98, 14.75, 20.9], [1.26, 11.81, 21.06], [4.07, 8.82, 21.33], [1.35, 5.88, 21.49], [2.68, 0.85, 21.68], [0.09, 1.02, 21.89], [0.93, 8.15, 22.23], [3.55, 6.81, 22.32], [-0.05, 13.55, 22.47], [4.02, 2.88, 22.63], [2.58, 10.21, 22.76], [1.44, 0.98, 22.76], [2.51, 13.25, 22.9], [0.0, 10.44, 22.95], [1.24, 9.39, 23.24], [5.33, 5.13, 23.36], [1.16, 13.93, 23.5], [3.95, 5.96, 23.63], [1.55, 2.47, 23.37], [2.8, 4.83, 23.67], [1.36, 15.52, 23.8], [4.07, 11.93, 24.36], [1.29, 8.9, 24.84], [0.71, 13.3, 24.92], [4.07, 1.34, 24.24], [4.03, 6.8, 25.04], [1.18, 3.92, 25.17], [3.49, 0.19, 26.6], [2.52, 11.01, 25.87], [3.73, 13.34, 26.67], [1.33, 9.96, 26.11], [3.97, 1.57, 25.79], [0.0, 10.87, 26.19], [3.91, 6.04, 26.52], [5.24, 5.18, 26.7], [2.76, 2.54, 26.27], [3.86, 14.7, 27.51], [2.49, 5.31, 26.54], [1.26, 12.72, 27.03], [5.39, 2.09, 26.34], [1.51, 9.26, 27.61], [3.91, 7.08, 27.79], [-0.07, 15.09, 28.03], [2.6, 14.67, 28.62], [1.19, 6.92, 27.62], [1.49, 1.27, 27.75], [3.42, 6.47, 49.04], [0.77, 8.81, 48.65], [2.13, 5.21, 48.17], [4.75, 7.65, 47.92], [3.53, 3.94, 47.52], [0.45, 6.03, 47.09], [3.0, 6.26, 46.51], [5.33, 8.28, 45.94], [4.21, 4.77, 45.65], [1.48, 7.08, 45.3], [2.65, 3.56, 45.02], [0.36, 5.47, 44.38], [3.22, 5.85, 44.05], [0.94, 7.73, 43.32], [2.04, 4.28, 43.13], [4.72, 6.57, 42.71], [3.67, 8.38, 42.52], [0.47, 5.0, 41.75], [3.11, 5.44, 41.57], [5.3, 7.31, 40.8], [4.29, 3.85, 40.61], [1.54, 6.15, 40.19], [2.6, 7.95, 40.0], [0.39, 4.54, 39.23], [3.21, 5.0, 39.04], [0.96, 6.85, 38.26], [2.02, 8.65, 38.08], [4.73, 5.69, 37.65], [3.68, 7.49, 37.47], [0.49, 4.11, 36.7], [3.13, 4.55, 36.51], [5.32, 6.42, 35.74], [4.27, 8.23, 35.56], [1.56, 5.26, 35.14], [2.62, 7.07, 34.95], [0.4, 3.67, 34.19], [3.24, 4.11, 34.0], [0.95, 5.98, 33.19], [2.08, 7.71, 32.89], [4.75, 4.85, 32.56], [3.64, 6.53, 32.2], [0.72, 8.75, 31.83], [3.18, 3.67, 31.53], [5.25, 5.31, 30.58], [4.01, 6.9, 30.04], [1.6, 4.01, 30.1], [2.39, 5.73, 29.51], [0.26, 7.89, 29.5], [3.38, 11.73, 49.04], [0.74, 14.07, 48.65], [2.1, 10.47, 48.17], [4.72, 12.91, 47.92], [3.5, 9.2, 47.52], [0.42, 11.29, 47.09], [2.97, 11.52, 46.51], [5.29, 13.54, 45.94], [4.18, 10.03, 45.65], [1.44, 12.34, 45.3], [2.62, 8.82, 45.02], [0.33, 10.73, 44.38], [3.19, 11.11, 44.05], [0.91, 13.0, 43.32], [2.01, 9.54, 43.13], [4.69, 11.83, 42.71], [3.64, 13.64, 42.52], [0.44, 10.26, 41.75], [3.08, 10.7, 41.57], [5.27, 12.57, 40.8], [4.25, 9.11, 40.61], [1.51, 11.41, 40.19], [2.57, 13.21, 40.0], [0.36, 9.8, 39.23], [3.18, 10.26, 39.04], [0.93, 12.11, 38.26], [1.99, 13.91, 38.08], [4.7, 10.95, 37.65], [3.65, 12.75, 37.47], [0.45, 9.37, 36.7], [3.1, 9.81, 36.51], [5.29, 11.69, 35.74], [4.24, 13.49, 35.56], [1.53, 10.52, 35.14], [2.59, 12.33, 34.95], [0.34, 8.96, 34.25], [3.2, 9.29, 33.82], [0.83, 11.31, 33.27], [1.91, 13.03, 32.99], [4.81, 10.06, 32.64], [3.45, 11.68, 32.37], [0.13, 13.68, 31.74], [2.98, 8.55, 30.74], [5.14, 10.65, 30.66], [3.87, 12.23, 30.43], [1.34, 9.56, 29.9], [2.39, 11.36, 29.51], [-0.07, 12.92, 29.23], [3.45, 1.21, 49.04], [0.8, 3.55, 48.65], [2.07, 15.73, 48.17], [4.78, 2.39, 47.92], [3.47, 14.46, 47.52], [0.48, 0.77, 47.09], [3.03, 1.0, 46.51], [5.36, 3.02, 45.94], [4.15, 15.29, 45.65], [1.51, 1.82, 45.3], [2.59, 14.08, 45.02], [0.39, 0.21, 44.38], [3.25, 0.59, 44.05], [0.97, 2.47, 43.32], [1.98, 14.8, 43.13], [4.75, 1.31, 42.71], [3.7, 3.12, 42.52], [0.41, 15.52, 41.75], [3.14, 0.17, 41.57], [5.33, 2.05, 40.8], [4.22, 14.37, 40.61], [1.57, 0.89, 40.19], [2.64, 2.69, 40.0], [0.32, 15.06, 39.23], [3.15, 15.52, 39.04], [0.99, 1.59, 38.26], [2.05, 3.39, 38.08], [4.77, 0.43, 37.65], [3.72, 2.23, 37.47], [0.42, 14.63, 36.7], [3.06, 15.07, 36.51], [5.35, 1.16, 35.74], [4.3, 2.97, 35.56], [1.59, 0.0, 35.14], [2.65, 1.81, 34.95], [0.35, 14.2, 34.21], [3.17, 14.61, 33.9], [0.94, 0.73, 33.24], [2.08, 2.52, 33.06], [4.71, 15.36, 32.63], [3.58, 1.22, 32.31], [0.51, 3.14, 31.74], [2.67, 13.87, 31.2], [5.37, 0.27, 30.64], [4.4, 2.14, 30.55], [0.96, 14.42, 29.97], [2.79, 2.33, 29.43], [0.23, 2.85, 29.14]], "largest_force_eV_per_A": 0.063}, "notes_on_the_results": {"warnings": ["Alone, the slab of La₂Si₂O₇ has states deep in its gap, as a face that isn't fully reconstructed does. Its bare levels, the dipole and the work may therefore be far from a real surface's, and so may the line-up where the crystals hardly bond.", "In the slab of HfZrO₄, the elements' potentials have shifted from the bulk's by amounts that differ by 0.36 eV, and their mean places its edges.", "HfZrO₄'s bare levels, and so the dipole, are those of its partly filled plane, and may be far from a real surface's. So may the line-up, where the crystals hardly bond.", "The joined cell has rearranged, moving an atom of O in La₂Si₂O₇ by 1.6 Å and an atom of O in HfZrO₄ by 1.5 Å, and another search could end elsewhere.", "Alone, the slab of HfZrO₄ has rearranged, moving an atom of O by 1.6 Å, much as in the joined cell. Its bare levels are that slab's, and the work is measured against it."]}, "run_times": ["structure search with the learned potential PET-MAD and D3 (276 atoms): 734 s on 16 vCPUs (Intel Xeon).", "r²SCAN+rVV10 potentials and edges of a bulk crystal in our DFT code, 2 runs (12 to 44 atoms): 6 to 11 s each on 16 vCPUs (AMD EPYC).", "HSE06 band edges of a bulk crystal in our DFT code (44 atoms): 19 s on 60 vCPUs (AMD EPYC).", "HSE06 band edges of a bulk crystal in our DFT code (12 atoms): 9 s on 16 vCPUs (AMD EPYC).", "r²SCAN+rVV10 relaxation of a slab in our DFT code, 5 runs (132 to 276 atoms): 171 to 1,998 s each on 16 vCPUs (AMD EPYC, Intel Xeon).", "r²SCAN+rVV10 single point of a slab in our DFT code, 5 runs (132 to 276 atoms): 79 to 776 s each on 16 vCPUs (AMD EPYC, Intel Xeon)."]}